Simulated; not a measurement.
{"series": "Substitutes for Pt, and its vacancy, at the 1/2⟨110⟩ 60° dislocation in Pt", "what_changes": "the defect", "about": "These values are gathered from the members' own records, and the series may have further members that aren't given here. A pair of members is compared in the methods that have both. The methods disagree on it if two put it in opposite orders, each by more than any stated margin, and it's otherwise too close to tell if one is within that margin. Signs are counted likewise. A percentage is null where the mean size is within the margin. Agreement between methods doesn't show that they're right.", "quantities": [{"quantity": "the binding energy at the best place found, in eV (positive for attraction)", "methods_and_checks": ["Plane-wave PAW DFT, on periodic arrays of dislocations 1 to 4 nm apart. PBEsol relaxed the structures, or RPBE those of Fe, Co and Ni, and the other methods are single points. This kind of calculation narrowly missed its check against measurements. r²SCAN gave 9 of 13 bindings within a factor of 1.5 (median error 18%), while H in Al, N in Fe, O in Ta and Ag in Al were 36 to 70% too weak. Differences between like cases had 13 of 16 signs right, but a median error of 53%, where 50% was allowed. That covers only the hosts Al, Fe, Ni, Cu, Ag, Ta and W."], "members": [{"member": "vacancy", "PBEsol": 0.11, "r²SCAN": 0.08, "RPBE": 0.08}, {"member": "Mg", "PBEsol": 0.08, "r²SCAN": 0.02, "RPBE": 0.06}, {"member": "Al", "note": "Its record lists doubts.", "PBEsol": 0.02, "r²SCAN": 0.01, "RPBE": 0.02}, {"member": "Si"}, {"member": "P"}, {"member": "S"}, {"member": "Ar"}, {"member": "Sc", "r²SCAN": 0.15, "RPBE": 0.16}, {"member": "Ti", "note": "Its record lists doubts.", "PBEsol": -0.01, "r²SCAN": -0.03, "RPBE": -0.02}, {"member": "V", "note": "Its record lists doubts.", "PBEsol": 0.01, "r²SCAN": 0.0, "RPBE": 0.01}, {"member": "Cr", "PBEsol": 0.03, "r²SCAN": 0.0, "RPBE": 0.02}, {"member": "Mn", "note": "Its record lists doubts.", "PBEsol": 0.02, "r²SCAN": -0.01, "RPBE": 0.01}, {"member": "Fe", "note": "Its record lists doubts.", "PBEsol": 0.03, "r²SCAN": 0.0, "RPBE": 0.02}, {"member": "Co", "note": "Its record lists doubts.", "PBEsol": 0.05, "r²SCAN": 0.02, "RPBE": 0.03}, {"member": "Ni", "note": "Its record lists doubts.", "PBEsol": 0.12, "r²SCAN": 0.05, "RPBE": 0.07}, {"member": "Cu", "PBEsol": 0.05, "r²SCAN": 0.01, "RPBE": 0.02}, {"member": "Zn", "note": "Its record lists doubts.", "PBEsol": 0.0, "r²SCAN": -0.02, "RPBE": -0.01}, {"member": "Ga", "PBEsol": 0.17, "r²SCAN": 0.15, "RPBE": 0.17}, {"member": "Ge"}, {"member": "Y", "PBEsol": 0.8}, {"member": "Zr"}, {"member": "Nb", "PBEsol": 0.11, "r²SCAN": 0.08, "RPBE": 0.07}, {"member": "Mo", "note": "Its record lists doubts.", "PBEsol": -0.02, "r²SCAN": -0.04, "RPBE": -0.04}, {"member": "Ru", "note": "Its record lists doubts.", "PBEsol": 0.01, "r²SCAN": -0.01, "RPBE": 0.01}, {"member": "Rh", "note": "Its record lists doubts.", "PBEsol": 0.02, "r²SCAN": 0.01, "RPBE": 0.01}, {"member": "Pd", "PBEsol": 0.03, "r²SCAN": 0.05, "RPBE": 0.06}, {"member": "Ag"}, {"member": "In"}, {"member": "Sn"}, {"member": "Sb"}, {"member": "Hf", "r²SCAN": 0.2, "RPBE": 0.2}, {"member": "Ta", "PBEsol": 0.12, "r²SCAN": 0.08, "RPBE": 0.08}, {"member": "W", "note": "Its record lists doubts.", "PBEsol": 0.01, "r²SCAN": -0.01, "RPBE": -0.01}, {"member": "Re", "note": "Its record lists doubts.", "PBEsol": -0.02, "r²SCAN": -0.03, "RPBE": -0.02}, {"member": "Os", "note": "Its record lists doubts.", "PBEsol": -0.01, "r²SCAN": -0.01, "RPBE": 0.0}, {"member": "Ir", "note": "Its record lists doubts.", "PBEsol": 0.0, "r²SCAN": 0.02, "RPBE": 0.02}, {"member": "Au"}, {"member": "Bi"}]}]}